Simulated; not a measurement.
{"formula": "YCu4Al8Si", "space_group": "I4/mmm", "property": "plasma frequency and Fermi velocity", "method": {"name": "r²SCAN", "program": "The DFT code and BoltzTraP2 26.3.1", "known_error": "In our tests on 28 metals, its plasma frequencies missed the measured ones by 13% in the median and were mostly too high, most of all in the magnets Fe and FeSn, at 1.7 and 2.6 times the measured."}, "notes": ["BoltzTraP2 interpolated the bands from 13681 irreducible k-points. The sums over the Fermi surface are at 300 K, without spin–orbit coupling. The plasma frequency is Drude's, unscreened. All electrons are taken to have one mean free path λ, which isn't calculated. Correlations that make electrons heavier are left out."], "structure": {"cell": {"a": 5.76, "c": 27.355}, "sites": [["Y", "4d", 0, 0.5, 0.25], ["Cu", "2a", 0, 0, 0], ["Cu", "2b", 0, 0, 0.5], ["Cu", "4e", 0, 0, 0.207], ["Cu", "8g", 0, 0.5, 0.1044], ["Al", "16m", 0.2459, 0.2459, 0.1551], ["Al", "16m", 0.2498, 0.2498, 0.4478], ["Si", "4e", 0, 0, 0.2892]], "relaxed_in": "r²SCAN", "starting_structure": "a guess, made by putting other elements into another crystal's structure, and relaxing or resizing it with learned potentials"}, "values": {"plasma_frequency_eV": 4.6, "rms_fermi_velocity_1e5_m_per_s": 7.9, "resistivity_times_mean_free_path_1e-16_ohm_m2": 19.6, "lowest_plasma_frequency_eV": 3.33, "highest_plasma_frequency_eV": 5.13, "resistivity_times_mean_free_path_along_best_axis_1e-16_ohm_m2": 16.3, "resistivity_times_mean_free_path_along_worst_axis_1e-16_ohm_m2": 33.3}, "ground_state": {"method": "r²SCAN", "program": "dft", "energy_above_hull_meV_per_atom": 0, "magnetic_order": "none"}, "notes_on_the_results": {"notes": ["The plasma frequency is 5.13 eV in the ab plane and 3.33 along c, with a root mean square of 4.60. On their own k-mesh, these sums have 0.21 states per eV and atom at the Fermi level.", "The resistivity times λ is 16.3 × 10⁻¹⁶ Ω m² in the ab plane and 33.3 along c, with a harmonic mean of 19.6."]}, "run_times": {"this_property": ["r²SCAN single point with band energies, 50 runs (28 atoms, 100 k-points): from 14 s (bands at 30 k-points) to 75 s (bands at 609 k-points) on 16 vCPUs (AMD EPYC), summing to 45 min.", "BoltzTraP2, band interpolation and Boltzmann transport, 6 runs (28 atoms, 11 bands): from 4 s (30 irreducible k-points) to 43 s (2,436 irreducible k-points) on 4 vCPUs (Intel Xeon), summing to 80 s.", "BoltzTraP2, band interpolation and Boltzmann transport, 2 runs (28 atoms, 11 bands): 3.4 min (6,521 irreducible k-points) and 15 min (13,681 irreducible k-points) on 32 vCPUs (AMD EPYC).", "Together these used 22 vCPU-hours."]}}